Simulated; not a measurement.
{"reaction": "MoH2Cl2 + SiH4 → MoH3Cl + SiH3Cl", "what": "Exchange of ligands in the gas: Cl on Mo changes places with H on the Si of SiH4.", "about": "One reaction of two uncharged molecules in the gas. The first is a precursor for atomic layer or chemical vapour deposition, a fragment of one or the product of its earlier exchanges, and the other a co-reactant, etchant, by-product or radical that it may meet. Such reactions run where doses overlap, and are only analogues of those on a surface. The reaction was listed by rule, so the same pair may react faster in another way, and its molecules may never have been made. Each is taken as a monomer, though some, such as BH3 and many of Al's, dimerise. Formulas show which atoms are joined, and no multiple bonds.", "method": {"program": "PySCF 2.15.1, in Gaussian basis sets with density fitting. Elements beyond Kr have scalar-relativistic core potentials, and lighter ones no relativity.", "search": "The learned potential OrbMol-v2 searched each molecule's shapes, conformers and spins. It sought the path from random guesses with the bonds half made, and by drawing the free molecules together, and followed each saddle down on both sides. Isomers of one complex are taken to interconvert freely.", "structures": "The lowest few forms of each molecule and the lowest path's saddles were relaxed in ωB97X-D3(BJ), in def2-TZVP with def2-SVP on C and H. So were that path's intermediates, and the reactants' complex and the deepest one where the potential binds them by over 34 kJ/mol, in one whole spin. That functional also gave the harmonic vibrations (by finite differences), the dipoles, the Mayer bond orders and the Hirshfeld charges, whose free atoms are spherical, spin-restricted Hartree–Fock ones. A structure that is marked as repeated is ωB97X-V's instead, as are its vibrations.", "energies": "Single points on those structures in def2-TZVPD, with no counterpoise correction. ωB97M-V is the main method, and each molecule has the spin that is lowest in it. Open shells are unrestricted, and so is a singlet saddle, pair's complex or molecule with a partly filled d shell, where ωB97X-D3(BJ) finds that lower. Those states were tested for stability only in that functional, from which the others start. The d⁰ molecules of Cr, Ru and Os were tested too, unless a doubt says otherwise, but are taken as open shells only where all four functionals prefer that by 8 kJ/mol or more, since exact exchange favours it. Other singlet molecules are restricted and untested. r²SCAN has no exact exchange, and usually puts barriers too low. Spin–orbit coupling is left out, but for the levels of free O, OH and halogen atoms, which are from separate first-order PBE0 runs in our DFT code.", "CCSD(T)": "On restricted Hartree–Fock orbitals with a frozen core, in def2-TZVPP, plus MP2's change on going to def2-QZVPP. It isn't extrapolated to a complete basis. Transition metals' outer s and p shells, and the d shells of Ga to Br and In to I, are correlated in these valence bases with no counterpoise correction, which overbinds their saddles and complexes (by up to 26 kJ/mol, or 39%, in a few tests in MP2).", "thermal_terms": "Ideal gases at 1 bar, of rigid rotors with unscaled harmonic vibrations, each in one conformer. The entropy of modes under about 100 cm⁻¹ is damped by Grimme's formula. All the methods share these terms."}, "known_errors": ["Against measurements on small molecules, ωB97M-V missed three of our five marks. Its reaction enthalpies are off by 7 kJ/mol on average (8%) in 27 cases with no transition metal, which passed, and by 20 (24%) in 14 with one, which missed. Its 16 rates of abstraction are off threefold on average, which passed. Its 12 other rates are off twentyfold, and their changes between like cases by 106%, which missed. The worst are its only two of transition metals: Ti(NMe2)4 with NH3 is ten million times too slow, for no known reason, and Fe(CO)4 with H2, which changes spin, 20,000 times too fast. Its 20 activation energies are off by 7 kJ/mol (42%), which missed. In that order CCSD(T), which lacks that Ti case, is off by 6%, 16%, elevenfold, eightfold and 21%. Four more cases have no calculated rate. Nearly all the rates are of silanes and germanes, and none is of Mo, W, Ru, Rh or Ir, nor of an exchange between centres, a silylation, an addition to an oxo or a transfer of O.", "In 47 random cases with a rate, most of them small, a separate search from other random starts gave one over ten times higher in 1 (2%), by 300,000 times, and over ten times lower in 2.", "DFT refines only the potential's lowest saddle for a stage, unless that fails. "], "molecules": {"MoH2Cl2": {"spin": "triplet", "other_spins_over_it_kJ_mol": {"singlet, as one determinant that mixes spins (⟨S²⟩ is 0.92 in ωB97M-V), so the pure spin's gap can be twice this": {"ωB97M-V": 34.5, "PW6B95-D3(BJ)": 32.8, "PBE0-D3(BJ)": 35.4, "r²SCAN-D4": 39.8}}, "reacting_bonds": ["Mo–Cl 2.23 Å, order 1.09"], "charges_e": ["Mo +0.56"], "dipole_D": 0.39, "symmetry_number": 2}, "SiH4": {"spin": "singlet", "reacting_bonds": ["Si–H 1.48 Å, order 0.96"], "charges_e": ["Si +0.29"], "dipole_D": 0.0, "symmetry_number": 12}, "MoH3Cl": {"spin": "triplet", "other_spins_over_it_kJ_mol": {"singlet, as one determinant that mixes spins (⟨S²⟩ is 1.00 in ωB97M-V), so the pure spin's gap can be twice this": {"ωB97M-V": 42.6, "PW6B95-D3(BJ)": 40.9, "PBE0-D3(BJ)": 44.8, "r²SCAN-D4": 52.2}}, "reacting_bonds": ["Mo–H 1.68 Å, order 0.98"], "charges_e": ["Mo +0.55"], "dipole_D": 1.0, "symmetry_number": 3}, "SiH3Cl": {"spin": "singlet", "reacting_bonds": ["Si–Cl 2.05 Å, order 1.13"], "charges_e": ["Si +0.34"], "dipole_D": 1.34, "symmetry_number": 3}}, "reaction_enthalpy_at_298_K_kJ_mol": {"ωB97M-V": 62.2, "PW6B95-D3(BJ)": 68.3, "PBE0-D3(BJ)": 65.8, "r²SCAN-D4": 68.4, "CCSD(T)": 70.6, "range": "8.4 kJ/mol, 13% of their mean size", "signs": "agree"}, "of_which_zero_point_kJ_mol": 0.1, "reaction_entropy_at_298_K_J_mol_K": 5.9, "ωB97M-V_reaction_free_energy_at_1_bar_kJ_mol": {"100 °C": 59.8, "200 °C": 59.0, "300 °C": 58.1, "400 °C": 57.1}, "paths": [{"whole_spin": "triplet", "tries": 192, "path": "The lowest found, which DFT didn't confirm whole, so it has no rate. A lower one may exist.", "stages": [{"repeated": "So it was repeated in ωB97X-V, which gave any structure and vibrations here.", "no_saddle_in_DFT": "The potential has one between the reactants' complex and the products' complex. DFT converged one from it, but its descents didn't reach those minima.", "electronic_energy_of_the_potentials_saddle_over_the_free_reactants_kJ_mol": {"ωB97M-V": 50.9, "PW6B95-D3(BJ)": 41.9, "PBE0-D3(BJ)": 34.7, "r²SCAN-D4": 44.9, "range": "16.2 kJ/mol, 38% of their mean size", "signs": "agree"}}], "lowest_complexes_found": [{"what": "the reactants' complex", "enthalpy_over_the_free_reactants_at_298_K_kJ_mol": {"ωB97M-V": -24.9, "PW6B95-D3(BJ)": -31.0, "PBE0-D3(BJ)": -37.5, "r²SCAN-D4": -32.8, "range": "12.6 kJ/mol, 40% of their mean size", "signs": "agree"}, "entropy_at_298_K_J_mol_K": -131.9, "parting": ["Mo–Cl 2.27 Å, order 1.06", "Si–H 1.55 Å, order 0.60"], "forming": ["Mo–H 1.85 Å, order 0.32", "Si–Cl 3.40 Å, order 0.00"], "other_bonds_between_the_two": ["Mo–Si 2.84 Å, order 0.37"], "charge_on_the_first_reactants_atoms_e": -0.07, "spin_on_them": 1.92}]}], "doubts": ["Some of these results are doubtful; see the notes after them."], "notes_on_the_results": {"doubts": ["In DFT a triplet complex of the two, or a descent from their saddle, relaxed to a form with a new H–H bond, which isn't listed. So the pair may lose H2 instead of giving these products."]}, "run_times": ["search over shapes, conformers and spins, with the learned potential OrbMol-v2, 4 runs (5 atoms): 12 to 18 s each on 4 vCPUs (AMD EPYC, Intel Xeon).", "ωB97X-D3(BJ) relaxations and vibrations, and single points in four functionals, in PySCF, 2 runs (5 atoms): 514 to 690 s each on 16 vCPUs (AMD EPYC).", "ωB97X-D3(BJ) relaxations and vibrations, and single points in four functionals, in PySCF, 2 runs (5 atoms): 24 to 37 s each on 4 vCPUs (AMD EPYC).", "search for a reaction's path, with the learned potential OrbMol-v2, 2 runs (10 atoms): 248 to 275 s each on 16 vCPUs (AMD EPYC, Intel Xeon).", "ωB97X-D3(BJ) saddle search and vibrations, and single points in four functionals, in PySCF (10 atoms): 5,499 s on 8 vCPUs (AMD EPYC).", "ωB97X-V saddle search and vibrations, and single points in four functionals, in PySCF (10 atoms): 3,542 s on 16 vCPUs (AMD EPYC).", "ωB97X-D3(BJ) relaxation of a complex, its vibrations, and single points in four functionals, in PySCF (10 atoms): 992 s on 8 vCPUs (AMD EPYC).", "CCSD(T) in a triple-zeta basis, and MP2 in that and a quadruple-zeta one, in PySCF (5 atoms): 526 s on 8 vCPUs (AMD EPYC).", "CCSD(T) in a triple-zeta basis, and MP2 in that and a quadruple-zeta one, in PySCF, 3 runs (5 atoms): 24 to 360 s each on 4 vCPUs (AMD EPYC)."]}